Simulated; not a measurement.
{"material": "P2₁/c MoO₂(10-1) on Cm ScAl₃N₄(010) [wurtzite (11-20)]", "family": "metals on semiconductors and insulators", "design": {"substrate": "ScAl3N4", "film": "MoO2", "fit": 1}, "method": "One abrupt interface between two stoichiometric slabs in vacuum, at 0 K, with the film strained to the substrate. Indices are on the axes of each space group's standard setting. Each crystal was relaxed beforehand in r²SCAN+rVV10 in VASP. The learned potential PET-MAD ranked its faces and endings, and with D3 chose the arrangement, and but for magnetic metals and some other magnets set the film's thinning and inner displacements and each slab's far face, which DFT holds as they are. r²SCAN+rVV10 in our DFT code (PAW, 480 eV, dipole correction) relaxed up to 6 Å on each side of the interface, and the same atoms of each slab alone, for up to three pairs of endings. The values are those of the pair with the highest work of separation less the cost of its two cuts, which is the potential's less what the bare slabs gain in DFT. Band edges are those of the unstrained bulk crystals in HSE06, plus any spin–orbit shift from r²SCAN in VASP, lined up by the atoms' potentials in each slab's middle, and followed to the interface along any field there.", "check_against_measurements": {"summary": "The barriers were compared with published measurements on 249 pairs, whatever face was measured and with a pair's two barriers related by its measured gap, and were 0.45 eV off for electrons and 0.53 for holes (root mean square), with the largest misses on wide gaps. Their differences between two substrates under one metal beat predicting none, though for electrons only narrowly without the gaps of over 5 eV, but those between two metals on one substrate didn't: they were 0.44 eV off against 0.38, though 70% of those measured at 0.2 eV or more had the right sign. The works were compared with those of 62 pairs, mostly from liquid drops on ceramics or glass and then raised by 28% (the median by which the solid metals' calculated surface energies exceed their liquids' measured surface tensions), and were 0.76 J/m² too high on average, most of all on nitrides, SiC and diamond, and their differences were worse than predicting none (1.04 against 0.54 J/m²). The dipole is unchecked. Where two metals' barriers were calculated to differ by 0.65 eV or more, the measured difference was typically a third of that, so a ranking of metals is the calculation's, and may not hold in real contacts. The 25 electron barriers that were calculated at 0.6 eV or less, with 1.5 eV or more for holes, were 0.5 eV too low on average. About a fifth of the library was added after this comparison: most of its magnets, ordered alloys and semimetals, every crystal of over 24 atoms, and those with Pr, Nd or a noble gas. Eleven electron barriers with those metals, seven of them Cr's, were then 0.77 eV off, or 0.43 without Cr on BN, which was 2.2 eV too low. Three more were stopped unfinished.", "properties": {"electron barrier": {"bar": "missed, with an error in a change of substrate of 0.63 eV, against a bar of 0.40 and 1.31 for predicting no change", "least_change_taken_as_resolved": "0.65 eV"}, "hole barrier": {"bar": "missed, with an error in a change of substrate of 0.80 eV, against a bar of 0.40 and 1.71 for predicting no change", "least_change_taken_as_resolved": "0.8 eV"}}, "failed": {"a barrier's change between two metals on one substrate": "an error of 0.44 eV, against a bar of 0.40 and 0.38 for predicting no change", "work of separation": "an error in a change of 1.04 J/m², against a bar of 0.45 and 0.54 for predicting no change"}}, "known_limit": "Against measurements of liquid metals on crystals with a gap, this method's works of separation did worse than predicting no change. They are those of ideal, clean faces, and can be many times the measured ones, above all on diamond, SiC and nitrides. Our DFT code often warns that a k-mesh, which is shifted off Γ, lacks the crystal's symmetry. For 107 bulk crystals with that warning, the HSE06 gaps were within 0.1 eV of VASP's. Its effect on the slabs is untested.", "warnings": ["MoO₂ is taken to have no magnetic order, and so has no spin here, whether or not r²SCAN would give it a moment.", "ScAl₃N₄ is a small ordered cell, which stands for a crystal whose mixed atoms are usually disordered. Its gap and band edges may differ from a random one's by a few tenths of an eV.", "Nothing tests how far the two crystals would react in time, or whether this interface could be grown. Other faces, endings or oxygen contents can give very different values."], "caution": "Some of these results are doubtful; see the notes after them.", "substrate": {"formula": "ScAl3N4", "space_group": "Cm", "lattice_lengths_A": [11.554, 3.202, 5.592], "face": "(010)", "cells_in_the_ending": 1, "outer_planes_before_relaxing": "ScAl₃N₄, ScAl₃N₄ at 1.6 Å", "on_the_relaxed_bare_face": "each element's outermost atom lies at a depth of 0.0 Å for Sc, 0.1 Å for N and 0.4 Å for Al", "hse06_gap_eV": 5.04, "r2scan_rvv10_gap_without_spin_orbit_coupling_eV": 4.23, "spin_orbit_coupling_included": false, "bare_ionisation_energy_eV": 6.02, "bare_electron_affinity_eV": 0.98}, "film": {"formula": "MoO2", "space_group": "P2_1/c", "lattice_lengths_A": [5.534, 4.865, 5.636], "face": "(10-1)", "cells_in_the_ending": 1, "outer_planes_before_relaxing": "O₂, Mo₂ at 1.1 Å, O₂ at 2.2 Å, O₂ at 2.5 Å (the cut goes through a plane of O₃, and leaves it partly filled, with O₂)", "on_the_relaxed_bare_face": "each element's outermost atom lies at a depth of 0.0 Å for O and 1.3 Å for Mo", "note": "The lattice lengths are the unstrained crystal's, and the bare levels the strained film's.", "bare_work_function_eV": 6.15}, "fit": "2 cells of MoO₂(10-1) on 1 of ScAl₃N₄(010), with [101] along [001], in 56.5 Å² and 156 atoms; the film is strained by +3.9% and +0.4% in the plane and −3.1% along its normal", "values": {"electron_barrier_eV": 3.1, "hole_barrier_eV": 1.94, "work_of_separation_J_per_m2": 2.11, "shortest_distance_across_A": 1.76, "interface_dipole_eV": 2.07}, "standard_errors": {}, "definitions": {"electron_barrier_eV": "The substrate's conduction edge less the Fermi level.", "hole_barrier_eV": "The Fermi level less the substrate's valence edge.", "work_of_separation_J_per_m2": "The energy to part the interface into two relaxed slabs, with the film still strained.", "shortest_distance_across_A": "The shortest distance between an atom of the substrate and one of the film.", "interface_dipole_eV": "How far joining raises the film's levels against the substrate's, from where a common vacuum level puts them."}, "search": ["the learned potential PET-MAD, with D3's dispersion, relaxed 32 placings, and has a work of separation of 1.86 J/m² for this one", "ScAl₃N₄ ends, before relaxing and in one cell of its face, in ScAl₃N₄, ScAl₃N₄ at 1.6 Å", "MoO₂ ends, before relaxing and in one cell of its face, in O₂, Mo₂ at 1.1 Å, O₂ at 2.2 Å, O₂ at 2.5 Å (the cut goes through a plane of O₃, and leaves it partly filled, with O₂)", "ScAl₃N₄'s indices are on its ordered cell's axes, and its (010) is the (11-20) face of its parent wurtzite"], "other_endings": [], "bonding": "shortest distance across 1.76 Å (O–Al, the film's atom first); contacts within 1.17 times their covalent radii and 0.7 Å of both atoms' shortest: O–Al 5.3 per nm² at 1.76–1.79 Å, O–Sc 1.8 per nm² at 1.92 Å, Mo–N 7.1 per nm² at 2.06–2.39 Å", "structure": {"cell_A": [[5.592, 0.0, 0.0], [0.0, 10.111, 0.0], [0.0, 0.0, 44.8]], "symbols": "Sc Al Al Al N N N N Sc Al Al Al N N N N Sc Al Al Al N N N N Sc Al Al Al N N N N Sc Al Al Al N N N N Sc Al Al Al N N N N Sc Al Al Al N N N N Sc Al Al Al N N N N Sc Al Al Al N N N N Sc Al Al Al N N N N Sc Al Al Al N N N N Sc Al Al Al N N N N O O Mo Mo O O O O Mo Mo O O O O Mo Mo O O O O Mo Mo O O O O Mo Mo O O O O Mo Mo O O O O Mo Mo O O O O Mo Mo O O O O Mo Mo O O O O Mo Mo O O", "substrate_atoms": 96, "positions_from_the_learned_potential_A": [[2.72, 4.99, 7.1], [4.48, 2.71, 7.68], [3.01, 0.13, 7.55], [4.41, 7.66, 7.58], [4.64, 4.47, 7.38], [2.86, 1.93, 7.46], [4.55, 9.41, 7.18], [2.78, 6.93, 7.46], [0.03, 10.06, 8.77], [1.87, 7.6, 8.91], [5.57, 5.1, 8.87], [1.83, 2.55, 8.92], [2.0, 9.51, 8.91], [0.0, 7.06, 8.93], [1.73, 4.41, 8.79], [0.01, 2.03, 8.97], [2.77, 5.04, 10.45], [4.69, 2.62, 10.56], [2.84, 0.04, 10.52], [4.64, 7.6, 10.54], [4.78, 4.52, 10.52], [2.82, 2.01, 10.52], [4.58, 9.48, 10.45], [2.78, 7.12, 10.54], [0.0, 10.11, 12.1], [1.91, 7.68, 12.1], [0.04, 5.11, 12.1], [1.86, 2.54, 12.1], [2.0, 9.58, 12.1], [0.04, 7.07, 12.1], [1.76, 4.41, 12.1], [0.0, 2.08, 12.1], [2.8, 5.05, 13.7], [4.7, 2.63, 13.7], [2.83, 0.05, 13.7], [4.66, 7.6, 13.7], [4.79, 4.53, 13.7], [2.84, 2.01, 13.7], [4.55, 9.47, 13.7], [2.8, 7.13, 13.7], [0.0, 10.11, 15.31], [1.91, 7.68, 15.31], [0.04, 5.11, 15.31], [1.86, 2.54, 15.31], [2.0, 9.58, 15.31], [0.04, 7.07, 15.31], [1.76, 4.41, 15.31], [0.0, 2.08, 15.31], [2.8, 5.05, 16.91], [4.7, 2.63, 16.91], [2.83, 0.05, 16.91], [4.66, 7.6, 16.91], [4.79, 4.53, 16.91], [2.84, 2.01, 16.91], [4.55, 9.47, 16.91], [2.8, 7.13, 16.91], [0.0, 10.11, 18.51], [1.91, 7.68, 18.51], [0.04, 5.11, 18.51], [1.86, 2.54, 18.51], [2.0, 9.58, 18.51], [0.04, 7.07, 18.51], [1.76, 4.41, 18.51], [0.0, 2.08, 18.51], [2.79, 5.01, 20.16], [4.7, 2.6, 20.1], [2.85, 0.06, 20.03], [4.63, 7.62, 20.1], [4.8, 4.52, 20.13], [2.82, 2.05, 20.08], [4.58, 9.49, 20.15], [2.8, 7.07, 20.08], [5.56, 10.0, 21.9], [1.85, 7.62, 21.62], [0.0, 5.13, 21.74], [1.8, 2.59, 21.62], [1.91, 9.5, 21.44], [5.54, 7.09, 21.76], [1.75, 4.46, 21.87], [5.57, 2.03, 21.71], [2.68, 4.92, 23.65], [4.63, 2.64, 23.22], [2.59, 0.07, 23.0], [4.45, 7.54, 23.36], [4.72, 4.53, 23.32], [2.8, 2.02, 23.1], [4.17, 9.38, 23.34], [2.63, 7.0, 23.32], [4.98, 0.12, 24.96], [1.51, 7.99, 24.44], [5.57, 5.02, 24.94], [1.72, 2.15, 24.62], [1.15, 9.77, 24.03], [5.55, 6.92, 24.95], [1.6, 3.99, 25.48], [5.48, 2.11, 24.89], [4.58, 7.79, 37.7], [1.69, 7.38, 37.46], [3.22, 7.83, 36.38], [0.24, 7.79, 36.25], [1.73, 8.94, 35.51], [4.49, 8.99, 35.38], [3.14, 6.38, 35.22], [0.25, 6.33, 35.08], [1.85, 0.27, 34.06], [4.33, 5.38, 33.95], [0.32, 9.43, 33.08], [3.04, 9.3, 32.93], [1.69, 6.81, 32.85], [4.42, 6.9, 32.7], [0.42, 7.9, 31.77], [2.89, 7.82, 31.61], [4.49, 8.87, 30.72], [1.6, 8.98, 30.59], [0.24, 6.41, 30.48], [2.98, 6.29, 30.34], [4.6, 0.3, 29.38], [1.44, 5.31, 29.34], [3.07, 9.42, 28.48], [0.23, 9.25, 28.23], [4.38, 6.6, 28.08], [1.54, 6.71, 27.92], [3.12, 7.92, 27.41], [5.57, 7.69, 26.96], [1.77, 8.35, 26.15], [4.21, 8.94, 26.21], [4.58, 2.74, 37.7], [1.69, 2.33, 37.46], [3.22, 2.78, 36.38], [0.24, 2.73, 36.25], [1.73, 3.88, 35.51], [4.49, 3.94, 35.38], [3.14, 1.33, 35.22], [0.25, 1.27, 35.08], [1.85, 5.32, 34.06], [4.33, 0.32, 33.95], [0.32, 4.38, 33.08], [3.04, 4.25, 32.93], [1.69, 1.76, 32.85], [4.42, 1.84, 32.7], [0.42, 2.85, 31.77], [2.89, 2.77, 31.61], [4.48, 3.76, 30.76], [1.61, 3.89, 30.61], [0.28, 1.41, 30.43], [2.99, 1.3, 30.26], [4.56, 5.21, 29.49], [1.45, 0.38, 29.24], [2.98, 4.29, 28.43], [0.19, 4.24, 28.26], [4.44, 1.76, 27.94], [1.48, 1.87, 27.83], [3.15, 3.02, 26.93], [0.01, 2.9, 26.79], [2.95, 1.57, 25.75], [4.34, 4.33, 26.05]], "relaxed_positions_A": [[2.72, 4.99, 7.1], [4.48, 2.71, 7.68], [3.01, 0.13, 7.55], [4.41, 7.66, 7.58], [4.64, 4.47, 7.38], [2.86, 1.93, 7.46], [4.55, 9.41, 7.18], [2.78, 6.93, 7.46], [0.03, 10.06, 8.77], [1.87, 7.6, 8.91], [5.57, 5.1, 8.87], [1.83, 2.55, 8.92], [2.0, 9.51, 8.91], [0.0, 7.06, 8.93], [1.73, 4.41, 8.79], [0.01, 2.03, 8.97], [2.77, 5.04, 10.45], [4.69, 2.62, 10.56], [2.84, 0.04, 10.52], [4.64, 7.6, 10.54], [4.78, 4.52, 10.52], [2.82, 2.01, 10.52], [4.58, 9.48, 10.45], [2.78, 7.12, 10.54], [0.0, 10.11, 12.1], [1.91, 7.68, 12.1], [0.04, 5.11, 12.1], [1.86, 2.54, 12.1], [2.0, 9.58, 12.1], [0.04, 7.07, 12.1], [1.76, 4.41, 12.1], [0.0, 2.08, 12.1], [2.8, 5.05, 13.7], [4.7, 2.63, 13.7], [2.83, 0.05, 13.7], [4.66, 7.6, 13.7], [4.79, 4.53, 13.7], [2.84, 2.01, 13.7], [4.55, 9.47, 13.7], [2.8, 7.13, 13.7], [0.0, 10.11, 15.31], [1.91, 7.68, 15.31], [0.04, 5.11, 15.31], [1.86, 2.54, 15.31], [2.0, 9.58, 15.31], [0.04, 7.07, 15.31], [1.76, 4.41, 15.31], [0.0, 2.08, 15.31], [2.8, 5.05, 16.91], [4.7, 2.63, 16.91], [2.83, 0.05, 16.91], [4.66, 7.6, 16.91], [4.79, 4.53, 16.91], [2.84, 2.01, 16.91], [4.55, 9.47, 16.91], [2.8, 7.13, 16.91], [0.0, 10.11, 18.51], [1.91, 7.68, 18.51], [0.04, 5.11, 18.51], [1.86, 2.54, 18.51], [2.0, 9.58, 18.51], [0.04, 7.07, 18.51], [1.76, 4.41, 18.51], [0.0, 2.08, 18.51], [2.79, 5.0, 20.17], [4.7, 2.6, 20.11], [2.85, 0.07, 20.04], [4.63, 7.62, 20.1], [4.8, 4.52, 20.13], [2.82, 2.05, 20.09], [4.57, 9.5, 20.14], [2.79, 7.06, 20.08], [5.55, 9.99, 21.91], [1.85, 7.63, 21.61], [-0.0, 5.14, 21.74], [1.79, 2.59, 21.63], [1.91, 9.51, 21.45], [5.54, 7.09, 21.76], [1.75, 4.46, 21.88], [5.57, 2.02, 21.72], [2.68, 4.92, 23.66], [4.63, 2.63, 23.24], [2.58, 0.07, 23.03], [4.43, 7.54, 23.36], [4.72, 4.52, 23.32], [2.79, 2.02, 23.12], [4.15, 9.39, 23.35], [2.62, 6.99, 23.3], [4.98, 0.13, 24.97], [1.5, 7.96, 24.43], [5.56, 5.0, 24.94], [1.74, 2.19, 24.66], [1.15, 9.74, 24.06], [5.53, 6.91, 24.94], [1.6, 4.02, 25.48], [5.49, 2.13, 24.92], [4.61, 7.8, 37.75], [1.72, 7.39, 37.51], [3.25, 7.84, 36.43], [0.27, 7.79, 36.3], [1.76, 8.94, 35.55], [4.52, 9.0, 35.42], [3.17, 6.39, 35.27], [0.28, 6.33, 35.13], [1.89, 0.27, 34.11], [4.37, 5.38, 34.0], [0.36, 9.44, 33.13], [3.07, 9.31, 32.98], [1.73, 6.82, 32.9], [4.45, 6.9, 32.75], [0.45, 7.91, 31.82], [2.92, 7.83, 31.66], [4.52, 8.87, 30.76], [1.63, 8.97, 30.63], [0.27, 6.4, 30.56], [3.0, 6.28, 30.4], [4.63, 0.3, 29.42], [1.45, 5.33, 29.38], [3.08, 9.42, 28.51], [0.26, 9.26, 28.29], [4.41, 6.62, 28.14], [1.52, 6.76, 28.02], [3.18, 7.94, 27.43], [5.59, 7.66, 26.98], [1.88, 8.22, 26.12], [4.32, 9.02, 26.29], [4.61, 2.74, 37.75], [1.72, 2.33, 37.51], [3.25, 2.78, 36.43], [0.27, 2.74, 36.3], [1.76, 3.89, 35.55], [4.52, 3.94, 35.42], [3.17, 1.33, 35.27], [0.28, 1.27, 35.13], [1.89, 5.33, 34.11], [4.37, 0.32, 34.0], [0.36, 4.38, 33.13], [3.07, 4.25, 32.98], [1.73, 1.76, 32.9], [4.45, 1.85, 32.75], [0.45, 2.85, 31.82], [2.92, 2.77, 31.66], [4.52, 3.76, 30.8], [1.64, 3.88, 30.65], [0.3, 1.42, 30.49], [3.01, 1.29, 30.33], [4.59, 5.23, 29.53], [1.46, 0.39, 29.27], [3.03, 4.31, 28.48], [0.21, 4.23, 28.3], [4.44, 1.75, 28.01], [1.48, 1.85, 27.89], [3.17, 3.02, 26.98], [0.01, 2.88, 26.84], [2.97, 1.59, 25.77], [4.35, 4.31, 26.07]], "largest_force_eV_per_A": 0.042}, "notes_on_the_results": {"warnings": ["The joined cell has rearranged, moving an atom of N in ScAl₃N₄ by 1.2 Å and an atom of O in MoO₂ by 2.6 Å, and another search could end elsewhere.", "The crystals have begun to react or mix, and the values include that. These atoms have lost at least half of their shortest bonds to their own crystal, and are bonded to the other: 1 O of MoO₂ (from Mo to Al)."]}, "run_times": ["structure search with the learned potential PET-MAD and D3 (156 atoms): 463 s on 16 vCPUs (AMD EPYC).", "r²SCAN+rVV10 potentials and edges of a bulk crystal in our DFT code (8 atoms): 4 s on 16 vCPUs (AMD EPYC).", "HSE06 band edges of a bulk crystal in our DFT code (8 atoms): 8 s on 16 vCPUs (AMD EPYC).", "r²SCAN+rVV10 relaxation of a slab in our DFT code, 3 runs (60 to 156 atoms): 47 to 523 s each on 16 vCPUs (AMD EPYC, Intel Xeon).", "r²SCAN+rVV10 single point of a slab in our DFT code, 3 runs (60 to 156 atoms): 78 to 433 s each on 16 vCPUs (AMD EPYC, Intel Xeon)."]}